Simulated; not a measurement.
{"formula": "Cs2Pt(CN)4", "space_group": "Imma", "property": "Bader charges", "method": {"name": "r²SCAN, with Bader's analysis of the density", "program": "our DFT code", "known_error": "In our tests on over 100 crystals, our DFT code's and VASP's mean charges of an element differed by 0.01 e in the median, and by about 0.3 e at most, in perchlorates, where our DFT code's match a calculation with all the electrons."}, "notes": ["A Bader charge is not an oxidation state: in a salt it's usually smaller, and in an alloy it also counts how the atoms share the space.", "Our own script averages the atoms' charges, and gives any maximum of the density on a bond between two like atoms of a non-metal or metalloid to those atoms.", "The values leave out spin–orbit coupling.", "The remaining notes are on the crystal's structure and ground state.", "The gap in r²SCAN is typically 20 to 30% too narrow, by our tests.", "With spin–orbit coupling a gap in r²SCAN is usually too narrow, so it needn't be nearer the real one than the gap without."], "values": {"mean_charges_e": {"Cs": 0.91, "Pt": 0.63, "C": 0.85, "N": -1.46}, "mean_basin_volumes_Å3": {"Cs": 37.0, "Pt": 23.8, "C": 11.7, "N": 22.8}}, "structure": {"cell": {"a": 7.956, "b": 11.516, "c": 11.478}, "sites": [["Cs", "4a", 0, 0, 0], ["Cs", "4e", 0, 0.25, 0.7161], ["Pt", "4c", 0.25, 0.25, 0.25], ["C", "8g", 0.25, 0.0779, 0.25], ["C", "8i", 0.2336, 0.25, 0.078], ["N", "8g", 0.25, 0.5232, 0.25], ["N", "8i", 0.2162, 0.25, 0.9773]], "relaxed_in": "r²SCAN", "starting_structure": "a guess, made by putting other elements into another crystal's structure, and relaxing or resizing it with learned potentials"}, "ground_state": {"method": "r²SCAN", "program": "our DFT code", "energy_above_hull_meV_per_atom": 0, "magnetic_order": "none"}, "notes_on_the_results": {"notes": ["The basins leave out 10% of the cell, where the density is under 0.001 electrons per bohr³."]}, "run_times": {"this_property": ["Our DFT code, r²SCAN single point with Bader charges (22 atoms, 96 k-points): 11 s on 16 vCPUs (AMD EPYC)."]}}